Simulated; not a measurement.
{"property": "ideal tensile strength", "host": "NbAl3", "host_structure": "D0₂₂", "load": "tension along [0 0 1]", "hydrostatic_pressure_GPa": 4, "series": ["The ideal strength of D0₂₂ NbAl3 in tension along [0 0 1], by pressure"], "definition": "The crystal is stretched along [0 0 1], which is z, with its atoms and the other five stresses relaxed. The x axis is along [1 0 0]. The pressure, which is negative in tension, is applied first and kept. Strains are from that state, and stresses are beyond it. The ideal strength is the first peak of the true stress against the engineering strain, along a path that keeps the cell's periodicity and the symmetry that the load leaves. It is an upper bound for a crystal with no defects, and real ones usually fail far below it.", "method": "r²SCAN, PBEsol and RPBE each relaxed the crystal and followed its own path, in VASP 6.6.1 (a patched build), in a cell of 4 atoms with 3,087 k-points and Methfessel–Paxton smearing of 0.2 eV. All values are from plane waves to 600 eV and the PAW datasets Nb_sv_GW and Al. Stresses were corrected for the basis's Pulay stress. An optimiser of ours relaxed whatever the load's symmetry leaves free, until what was left should change the stress by about 1% or 0.02 GPa, though a point, even the peak, can be some 6% high where the crystal is about to give way. The highest point was then nudged, within that symmetry, and relaxed again more tightly. A fall of under 2% or 0.12 GPa isn't counted as a peak. The peak is the highest calculated point, so its strain can be off by half a step, and its stress can be about 2% low. The runs had no spin, and at the highest stress a start from parallel moments found no lower state. r²SCAN's path was tested near its highest stress, and further back if it was unstable there. The test took the phonons by finite displacements (Phonopy), at the 8 wavevectors of a supercell of 32 atoms with 128 k-points, and long waves in every direction from the elastic constants under that stress. It misses instabilities at other wavevectors, and any that has healed by that strain. Wavevectors are in the conventional cell's reciprocal vectors. A long wave's stiffness isn't given where a phonon at Γ is imaginary. There is no spin–orbit coupling, zero-point motion or temperature.", "known_errors": "Values of this sort haven't been checked against measurements. In a sample of cases, a finer k-mesh with less smearing moved most peaks by under 1%, but several metals' by up to 7%. Where a curve pauses, the mesh can also decide whether that pause counts as the first peak, and so change the value severalfold. Single points in a second code, our DFT code, on the same structures gave most peak stresses within 2%, and all over 1 GPa within 6%. A metal's first slope is less certain than its peak. ", "peak_stress_GPa": {"r2SCAN": 37.1, "PBEsol": 35.9, "RPBE": 32.6}, "agreement": "The methods span 4.5 GPa, or 13% of their mean size.", "strain_at_the_peak_percent": {"r2SCAN": 25.0, "PBEsol": 27.5, "RPBE": 25.0}, "how_the_path_ends": {"r2SCAN, PBEsol and RPBE": "The stress passes through a smooth peak."}, "earlier_instability": "In r²SCAN the path becomes unstable at about 17.1% strain and 33.5 GPa, which is 90% of its highest stress, by a soft phonon at q = (0.5, 0.5, 0). Beyond that the crystal would leave this path. It may fail there, or turn into a less symmetric form that carries more, which wasn't followed.", "unstrained_crystal": {"space_group": "I4/mmm (139)", "conventional_cell_to_which_the_indices_refer": {"r2SCAN": {"a_ang": 3.798, "c_ang": 8.488}, "PBEsol": {"a_ang": 3.79, "c_ang": 8.485}, "RPBE": {"a_ang": 3.836, "c_ang": 8.584}}, "structure_r2SCAN": {"cell_ang": [[-1.899, 1.899, 4.244], [1.899, -1.899, 4.244], [1.899, 1.899, -4.244]], "atoms_ang": ["Nb 0.000 0.000 0.000", "Al 0.000 0.000 4.244", "Al 0.000 1.899 2.122", "Al 1.899 0.000 2.122"]}}, "path_r2SCAN": {"columns": ["strain_percent", "stress_GPa", "enthalpy_meV_per_atom", "volume_change_percent", "strain_along_x_percent", "strain_along_y_percent", "the_Al–Al_bond_that_stretches_most_ang"], "rows": ["0.0 | 0.0 | 0.0 | 0.0 | 0.0 | 0.0 | 2.848", "1.0 | 2.96 | 1.4 | 0.7 | -0.1 | -0.1 | 2.862", "2.5 | 7.2 | 8.7 | 1.8 | -0.3 | -0.3 | 2.883", "5.0 | 13.7 | 33.5 | 3.7 | -0.6 | -0.6 | 2.92", "7.5 | 19.4 | 72.6 | 5.7 | -0.8 | -0.8 | 2.958", "10.0 | 24.3 | 124.0 | 7.8 | -1.0 | -1.0 | 2.997", "12.5 | 28.3 | 185.6 | 9.9 | -1.2 | -1.2 | 3.037", "15.0 | 31.5 | 255.5 | 12.0 | -1.3 | -1.3 | 3.077", "17.5 | 33.9 | 331.7 | 14.1 | -1.5 | -1.5 | 3.118", "20.0 | 35.6 | 412.3 | 16.2 | -1.6 | -1.6 | 3.158", "22.5 | 36.6 | 495.7 | 18.3 | -1.7 | -1.7 | 3.2", "25.0 | 37.1 | 580.7 | 20.4 | -1.9 | -1.9 | 3.242", "27.5 | 37.1 | 666.0 | 22.5 | -2.0 | -2.0 | 3.284", "30.0 | 36.6 | 750.5 | 24.6 | -2.1 | -2.1 | 3.326", "32.5 | 35.8 | 833.5 | 26.7 | -2.2 | -2.2 | 3.369"]}, "tests_of_stability_r2SCAN": {"columns": ["strain_percent", "lowest_phonon", "stiffness_of_the_softest_long_wave_GPa"], "rows": ["15.0 | 1.91 THz at q = (0.5, 0.5, 0) | 39.7", "17.5 | 0.86i THz at q = (0.5, 0.5, 0) | 30.8", "20.0 | 2.34i THz at q = (0.5, 0.5, 0) | 12.3", "22.5 | 3.25i THz at q = (0.5, 0.5, 0) | –"]}, "path_PBEsol_strain_percent_and_stress_GPa": "0.0 0.0; 1.0 2.86; 2.5 6.98; 5.0 13.3; 7.5 18.8; 10.0 23.5; 12.5 27.4; 15.0 30.4; 17.5 32.7; 20.0 34.4; 22.5 35.4; 25.0 35.9; 27.5 35.9; 30.0 35.6; 32.5 34.9", "path_RPBE_strain_percent_and_stress_GPa": "0.0 -0.02; 1.0 2.65; 2.5 6.46; 5.0 12.3; 7.5 17.4; 10.0 21.7; 12.5 25.2; 15.0 28.0; 17.5 30.0; 20.0 31.4; 22.5 32.3; 25.0 32.6; 27.5 32.5; 30.0 32.1; 32.5 31.4", "at_the_highest_stress_r2SCAN": {"space_group": "I4/mmm (139)", "stresses_xx_yy_zz_yz_xz_xy_GPa_tension_positive": [0.02, 0.02, 37.1, 0.0, 0.0, 0.0], "bonds_in_the_cell_with_their_lengths_unstrained_and_here_ang": ["8 Nb–Al: 2.85 to 3.24", "8 Al–Al: 2.85 to 3.24", "4 Nb–Al: 2.69 to 2.64", "4 Al–Al: 2.69 to 2.64"], "structure": {"cell_ang": [[-1.864, 1.864, 5.305], [1.864, -1.864, 5.305], [1.864, 1.864, -5.305]], "atoms_ang": ["Nb 0.000 0.000 0.000", "Al 0.000 0.000 5.305", "Al 0.000 1.864 2.653", "Al 1.864 0.000 2.653"]}}, "run_times": ["r²SCAN relaxation of the crystal, in VASP, 2 runs (4 atoms): 376 to 722 s each on 16 vCPUs (Intel Xeon).", "r²SCAN relaxations along the path, in VASP, 2 runs (4 atoms): 1,118 to 1,240 s each on 16 vCPUs (AMD EPYC).", "r²SCAN single point at the peak, and a trial of moments, in VASP (4 atoms): 459 s on 16 vCPUs (AMD EPYC).", "r²SCAN phonons and stiffness of the unstrained crystal, in VASP (32 atoms): 5,126 s on 32 vCPUs (AMD EPYC).", "r²SCAN phonons and stiffness of the strained crystal, in VASP, 4 runs (32 atoms): 3,876 to 6,201 s each on 32 vCPUs (AMD EPYC, Intel Xeon).", "PBEsol relaxation of the crystal, in VASP (4 atoms): 126 s on 16 vCPUs (AMD EPYC).", "PBEsol relaxations along the path, in VASP (4 atoms): 507 s on 16 vCPUs (Intel Xeon).", "RPBE relaxation of the crystal, in VASP (4 atoms): 78 s on 16 vCPUs (AMD EPYC).", "RPBE relaxations along the path, in VASP (4 atoms): 588 s on 16 vCPUs (AMD EPYC)."]}